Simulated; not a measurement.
{"formula": "AgAlS2", "space_group": "Pna2_1", "property": "elastic stiffness", "method": {"name": "r²SCAN, from the stresses under strains of about 1% with the atoms relaxed, at 0 K", "program": "dft", "known_error": "In our tests of r²SCAN on semiconductors and insulators without moments, the bulk modulus was typically 6% from the measured one (167 crystals), and the shear modulus 4%, mostly too high (57)."}, "notes": ["The constants are the independent ones, in Voigt's notation, with x along a and y in the plane of a and b.", "The first three moduli are a polycrystal's, as Hill's means of Reuss's and Voigt's bounds, and they give the sound speeds and the Debye temperature. The hydrostatic bulk modulus is a single crystal's, in the limit of zero pressure. The minimum conductivity is Cahill's estimate of what vibrations alone would carry in the same solid fully disordered, at high temperature, and isn't the crystal's.", "An elastically stable crystal can still have unstable vibrations.", "The remaining notes are on the crystal's structure and ground state.", "r²SCAN puts Cu's and Ag's filled d levels too high, so such a compound's gap is typically 0.6 to 1.1 eV too narrow, and can close."], "structure": {"cell": {"a": 6.596, "b": 8.007, "c": 6.456}, "sites": [["Ag", "4a", 0.0853, 0.1262, 0], ["Al", "4a", 0.0702, 0.6255, 0.008], ["S", "4a", 0.0564, 0.6054, 0.6584], ["S", "4a", 0.1012, 0.1437, 0.6075]], "relaxed_in": "r²SCAN", "starting_structure": "a guess, made by putting other elements into another crystal's structure, and relaxing or resizing it with learned potentials"}, "values": {"bulk_modulus_GPa": 69.1, "shear_modulus_GPa": 21.0, "young_modulus_GPa": 57.2, "poisson_ratio": 0.36, "elastically_stable": true, "elastic_constants_GPa": {"C11": 91.8, "C12": 55.6, "C13": 50.1, "C22": 96.0, "C23": 53.2, "C33": 119, "C44": 21.0, "C55": 17.3, "C66": 19.4}, "density_g_per_cm3": 3.88, "hydrostatic_bulk_modulus_GPa": 68.8, "bulk_modulus_bounds_GPa": [68.8, 69.4], "shear_modulus_bounds_GPa": [20.6, 21.4], "universal_anisotropy_index": 0.21, "bulk_over_shear_modulus": 3.29, "young_moduli_along_x_y_z_GPa": [55.5, 56.6, 83.6], "linear_compressibilities_along_x_y_z_per_TPa": [5.86, 4.97, 3.7], "longitudinal_sound_speed_km_per_s": 5.01, "transverse_sound_speed_km_per_s": 2.33, "mean_sound_speed_km_per_s": 2.62, "debye_temperature_K": 282, "minimum_lattice_thermal_conductivity_W_per_m_K": 0.7}, "measured": ["Measured on AgAlS2 (chalcopyrite, I-42d): density 3.94 g/cm³."], "ground_state": {"method": "r²SCAN", "program": "dft", "energy_above_hull_meV_per_atom": 0, "magnetic_order": "none"}, "run_times": {"this_property": ["r²SCAN relaxation in a fixed cell for the elastic constants, 7 runs (16 atoms, 72 k-points): from 10 s (1 step) to 27 s (5 steps) on 16 vCPUs (AMD EPYC), summing to 2.5 min."]}}